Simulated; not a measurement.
{"material": "P4₃2₁2 ZnP₂(001) on Cmc2₁ Cs₂S₃(010)", "family": "junctions of semiconductors and insulators", "design": {"substrate": "Cs2S3", "film": "ZnP2", "fit": 1}, "method": "One abrupt interface between two stoichiometric slabs in vacuum, at 0 K, with the film strained to the substrate. Indices are on the axes of each space group's standard setting. Each crystal was relaxed beforehand in r²SCAN+rVV10 in VASP. The learned potential PET-MAD ranked its faces and endings, and with D3 chose the arrangement, and but for magnetic metals and some other magnets set the film's thinning and inner displacements and each slab's far face, which DFT holds as they are. r²SCAN+rVV10 in our DFT code (PAW, 480 eV, dipole correction) relaxed up to 6 Å on each side of the interface, and the same atoms of each slab alone, for up to three pairs of endings. The values are those of the pair with the highest work of separation less the cost of its two cuts, which is the potential's less what the bare slabs gain in DFT. Band edges are those of the unstrained bulk crystals in HSE06, plus any spin–orbit shift from r²SCAN in VASP, lined up by the atoms' potentials in each slab's middle, and followed to the interface along any field there.", "check_against_measurements": {"summary": "The valence offsets were compared with published measurements on 103 pairs, whatever face was measured, and the conduction offsets on 40, many of them derived from measured gaps. They were 0.91 and 0.93 eV off (root mean square). Half of the valence offsets were within 0.38 eV, but 19 missed by over 1 eV, and the worst by 3.9 eV. Sorted afterwards, those with a face that is said to be made neutral by a partly filled plane, or with a warning of a field, did no better than predicting no change, and those with a gap of over 6 eV were about 1.2 eV off. The work and the dipole are unchecked. About a fifth of the library was added after this comparison: most of its magnets, ordered alloys and semimetals, every crystal of over 24 atoms, and those with Pr, Nd or a noble gas.", "properties": {"valence offset": {"bar": "missed, with a mean error in a change of 0.92 eV, against a bar of 0.35 and 1.76 for predicting no change", "least_change_taken_as_resolved": "0.95 eV"}, "conduction offset": {"bar": "missed, with a mean error in a change of 0.70 eV, against a bar of 0.35 and 1.42 for predicting no change", "least_change_taken_as_resolved": "0.95 eV"}}}, "warnings": ["Nothing tests how far the two crystals would react in time, or whether this interface could be grown. Other faces, endings or oxygen contents can give very different values."], "caution": "Some of these results are doubtful; see the notes after them.", "substrate": {"formula": "Cs2S3", "space_group": "Cmc2_1", "lattice_lengths_A": [7.67, 10.953, 7.985], "face": "(010)", "cells_in_the_ending": 1, "outer_planes_before_relaxing": "Cs, Cs at 0.4 Å, S₂ at 1.1 Å, S at 1.5 Å", "on_the_relaxed_bare_face": "each element's outermost atom lies at a depth of 0.0 Å for Cs and 0.9 Å for S", "hse06_gap_eV": 2.42, "r2scan_rvv10_gap_without_spin_orbit_coupling_eV": 1.62, "spin_orbit_coupling_included": true, "bare_ionisation_energy_eV": 3.32, "bare_electron_affinity_eV": 0.9}, "film": {"formula": "ZnP2", "space_group": "P4_32_12", "lattice_lengths_A": [5.037, 5.037, 18.366], "face": "(001)", "cells_in_the_ending": 1, "outer_planes_before_relaxing": "ZnP, P₂ at 1.4 Å, ZnP at 2.7 Å", "on_the_relaxed_bare_face": "each element's outermost atom lies at a depth of 0.0 Å for P and 0.4 Å for Zn", "note": "The lattice lengths are the unstrained crystal's, and the bare levels the strained film's.", "hse06_gap_eV": 2.12, "r2scan_rvv10_gap_without_spin_orbit_coupling_eV": 1.59, "spin_orbit_coupling_included": true, "bare_ionisation_energy_eV": 5.35, "bare_electron_affinity_eV": 3.22}, "fit": "5 cells of ZnP₂(001) on 2 of Cs₂S₃(010), with [2-10] along [10-1], in 122.5 Å² and 200 atoms; the film is strained by +0.3% and −3.7% in the plane and +1.3% along its normal", "values": {"valence_offset_eV": 0.99, "conduction_offset_eV": 0.69, "work_of_separation_J_per_m2": 0.46, "shortest_distance_across_A": 2.39, "interface_dipole_eV": 3.02, "alignment": "staggered (type II), with the lower conduction edge in Cs₂S₃ and the higher valence edge in ZnP₂"}, "standard_errors": {}, "definitions": {"valence_offset_eV": "The film's valence edge less the substrate's.", "conduction_offset_eV": "The film's conduction edge less the substrate's.", "work_of_separation_J_per_m2": "The energy to part the interface into two relaxed slabs, with the film still strained.", "shortest_distance_across_A": "The shortest distance between an atom of the substrate and one of the film.", "interface_dipole_eV": "How far joining raises the film's levels against the substrate's, from where a common vacuum level puts them."}, "search": ["the learned potential PET-MAD, with D3's dispersion, relaxed 32 placings, and has a work of separation of 0.51 J/m² for this one", "Cs₂S₃ ends, before relaxing and in one cell of its face, in Cs, Cs at 0.4 Å, S₂ at 1.1 Å, S at 1.5 Å", "ZnP₂ ends, before relaxing and in one cell of its face, in ZnP, P₂ at 1.4 Å, ZnP at 2.7 Å", "ZnP₂ is chiral, and the search may have laid it in either hand"], "other_endings": [], "bonding": "shortest distance across 2.39 Å (Zn–S, the film's atom first); contacts within 1.17 times their covalent radii and 0.7 Å of both atoms' shortest: Zn–S 2.4 per nm² at 2.39–2.45 Å, P–Cs 9.0 per nm² at 3.27–4.09 Å, Zn–Cs 0.8 per nm² at 3.57 Å", "structure": {"cell_A": [[7.67, 7.985, 0.0], [-7.67, 7.985, 0.0], [0.0, 0.0, 53.76]], "symbols": "Cs Cs S S S S S S Cs Cs Cs Cs S S S S S S Cs Cs Cs Cs S S S S S S Cs Cs Cs Cs S S S S S S Cs Cs Cs Cs S S S S S S Cs Cs Cs Cs S S S S S S Cs Cs Cs Cs S S S S S S Cs Cs Cs Cs S S S S S S Cs Cs Zn P P P P Zn Zn P P P P Zn Zn P P P P Zn Zn P P P P Zn Zn P P P P Zn Zn P P P P Zn Zn P P P P Zn Zn P P P P Zn Zn P P P P Zn Zn P P P P Zn Zn P P P P Zn Zn P P P P Zn Zn P P P P Zn Zn P P P P Zn Zn P P P P Zn Zn P P P P Zn Zn P P P P Zn Zn P P P P Zn Zn P P P P Zn Zn P P P P Zn", "substrate_atoms": 80, "positions_from_the_learned_potential_A": [[-0.0, 8.13, 7.23], [3.84, 5.56, 7.42], [2.16, 2.64, 8.15], [-2.16, 10.63, 8.16], [-3.84, 9.46, 8.57], [-0.01, 5.48, 9.5], [1.69, 6.64, 9.94], [5.97, 6.63, 9.95], [0.0, 1.77, 10.73], [-3.84, 11.88, 11.06], [3.84, 7.94, 12.55], [0.0, 5.72, 12.92], [-1.67, 10.63, 13.64], [1.67, 2.65, 13.64], [0.0, 1.49, 14.09], [3.84, 5.49, 15.01], [5.51, 6.64, 15.46], [2.16, 6.64, 15.46], [-3.84, 9.71, 16.17], [0.0, 3.95, 16.55], [-0.0, 7.94, 18.02], [3.84, 5.72, 18.4], [2.16, 2.65, 19.11], [-2.16, 10.63, 19.11], [-3.84, 9.48, 19.56], [-0.0, 5.49, 20.48], [1.67, 6.64, 20.93], [6.0, 6.64, 20.93], [0.0, 1.72, 21.65], [-3.84, 11.93, 22.02], [3.95, 8.1, 23.42], [0.27, 5.89, 24.02], [-1.91, 10.56, 24.39], [1.75, 2.52, 24.61], [-0.09, 1.61, 25.04], [3.58, 5.96, 26.29], [5.41, 6.92, 26.23], [2.29, 7.05, 27.53], [-3.73, 8.69, 26.78], [0.36, 4.03, 27.5], [-0.0, 0.15, 7.23], [-3.84, 5.56, 7.42], [2.16, 10.62, 8.15], [-2.16, 2.64, 8.16], [3.83, 9.46, 8.57], [-0.01, 13.47, 9.5], [-5.98, 6.64, 9.94], [-1.7, 6.63, 9.95], [0.0, 9.75, 10.73], [3.83, 11.88, 11.06], [-3.84, 7.94, 12.55], [-0.0, 13.7, 12.92], [-1.67, 2.65, 13.64], [1.67, 10.63, 13.64], [-0.0, 9.48, 14.09], [-3.84, 5.49, 15.01], [-2.16, 6.64, 15.46], [-5.51, 6.64, 15.46], [3.84, 9.71, 16.17], [-0.0, 11.93, 16.55], [-0.0, 15.93, 18.02], [-3.84, 5.72, 18.4], [2.16, 10.63, 19.11], [-2.16, 2.65, 19.11], [3.84, 9.48, 19.56], [-0.0, 13.47, 20.48], [-6.0, 6.64, 20.93], [-1.67, 6.64, 20.93], [-0.0, 9.71, 21.65], [3.84, 11.93, 22.02], [-3.87, 8.1, 22.93], [0.12, 13.78, 24.04], [-1.62, 2.93, 24.5], [1.47, 10.47, 24.65], [-0.28, 9.41, 25.0], [-4.85, 5.34, 26.89], [-3.01, 5.54, 27.87], [1.28, 14.54, 27.57], [3.86, 10.03, 27.15], [-0.98, 11.84, 27.38], [0.41, 5.55, 46.15], [-3.17, 5.11, 46.53], [-1.62, 5.64, 45.11], [-3.02, 8.86, 45.15], [-1.88, 7.48, 43.92], [-1.34, 3.76, 43.74], [-2.9, 7.02, 41.89], [-0.37, 4.33, 41.71], [-0.05, 2.56, 40.53], [-1.57, 5.69, 40.47], [-2.9, 4.49, 39.27], [-0.35, 7.14, 39.09], [-3.32, 5.6, 37.26], [0.25, 6.14, 37.07], [-1.47, 5.79, 35.83], [0.05, 2.6, 35.84], [-1.14, 3.95, 34.65], [-1.66, 7.68, 34.48], [-0.11, 4.42, 32.64], [-2.66, 7.05, 32.53], [-3.0, 8.87, 31.42], [-1.44, 5.74, 31.24], [-0.1, 6.76, 29.9], [-2.72, 4.34, 29.87], [-2.66, 11.94, 46.15], [1.44, 3.51, 46.53], [2.98, 4.05, 45.11], [1.58, 7.27, 45.15], [2.72, 5.89, 43.92], [-4.4, 10.15, 43.74], [1.71, 5.43, 41.89], [-3.44, 10.71, 41.71], [-3.12, 8.94, 40.53], [3.03, 4.09, 40.47], [1.71, 2.89, 39.27], [4.25, 5.54, 39.09], [1.28, 4.0, 37.26], [-2.82, 12.53, 37.07], [3.13, 4.19, 35.83], [-3.02, 8.99, 35.84], [-4.2, 10.35, 34.64], [2.94, 6.09, 34.46], [-3.09, 10.87, 32.66], [1.96, 5.53, 32.46], [1.62, 7.25, 31.22], [3.25, 4.22, 31.25], [4.54, 5.17, 29.83], [2.08, 2.47, 30.42], [6.54, 8.75, 46.15], [2.97, 8.3, 46.53], [4.51, 8.84, 45.11], [3.11, 12.06, 45.15], [4.25, 10.68, 43.92], [4.8, 6.95, 43.74], [3.24, 10.22, 41.89], [5.76, 7.52, 41.71], [-1.59, 13.73, 40.53], [4.56, 8.89, 40.47], [3.24, 7.68, 39.27], [-1.88, 2.35, 39.09], [2.82, 8.79, 37.26], [-1.29, 1.35, 37.07], [4.67, 8.98, 35.83], [-1.49, 13.78, 35.84], [5.03, 7.16, 34.6], [4.45, 10.84, 34.41], [5.93, 7.57, 32.44], [3.53, 10.22, 32.36], [3.14, 12.04, 31.27], [4.65, 8.91, 30.94], [-1.61, 2.14, 29.84], [3.37, 7.23, 29.64], [-4.2, 7.15, 46.15], [-0.1, 14.69, 46.53], [-6.22, 7.24, 45.11], [0.04, 2.48, 45.15], [-6.49, 9.08, 43.92], [1.73, 13.34, 43.74], [0.17, 0.64, 41.89], [-4.97, 5.92, 41.71], [3.01, 12.14, 40.53], [-6.18, 7.29, 40.47], [0.17, 14.07, 39.27], [-4.95, 8.73, 39.09], [-0.25, 15.18, 37.26], [-4.35, 7.74, 37.07], [-6.07, 7.38, 35.83], [3.12, 12.18, 35.84], [1.93, 13.54, 34.66], [-6.3, 9.26, 34.43], [-4.74, 5.97, 32.63], [0.35, 0.68, 32.44], [-0.03, 2.49, 31.31], [-6.02, 7.34, 31.24], [-4.62, 8.42, 30.01], [0.64, 13.82, 29.76], [1.94, 10.34, 46.15], [-1.63, 9.9, 46.53], [-0.09, 10.44, 45.11], [-1.49, 13.65, 45.15], [-0.35, 12.28, 43.92], [0.2, 8.55, 43.74], [-1.36, 11.82, 41.89], [1.16, 9.12, 41.71], [1.48, 7.35, 40.53], [-0.04, 10.48, 40.47], [-1.36, 9.28, 39.27], [1.19, 11.93, 39.09], [-1.78, 10.39, 37.26], [1.78, 10.93, 37.07], [0.06, 10.58, 35.83], [1.58, 7.39, 35.84], [0.42, 8.76, 34.62], [-0.14, 12.47, 34.44], [1.44, 9.18, 32.56], [-1.03, 11.97, 32.36], [-1.39, 13.68, 31.06], [0.16, 10.6, 31.14], [1.56, 11.6, 29.85], [-1.0, 8.84, 30.31]], "relaxed_positions_A": [[-0.0, 8.13, 7.23], [3.84, 5.56, 7.42], [2.16, 2.64, 8.15], [-2.16, 10.63, 8.16], [-3.84, 9.46, 8.57], [-0.01, 5.48, 9.5], [1.69, 6.64, 9.94], [5.97, 6.63, 9.95], [0.0, 1.77, 10.73], [-3.84, 11.88, 11.06], [3.84, 7.94, 12.55], [0.0, 5.72, 12.92], [-1.67, 10.63, 13.64], [1.67, 2.65, 13.64], [0.0, 1.49, 14.09], [3.84, 5.49, 15.01], [5.51, 6.64, 15.46], [2.16, 6.64, 15.46], [-3.84, 9.71, 16.17], [0.0, 3.95, 16.55], [0.0, 7.94, 18.02], [3.84, 5.72, 18.4], [2.16, 2.65, 19.11], [-2.16, 10.63, 19.11], [-3.84, 9.48, 19.56], [0.0, 5.49, 20.48], [1.67, 6.64, 20.93], [6.0, 6.64, 20.93], [0.0, 1.72, 21.65], [-3.84, 11.93, 22.02], [3.94, 8.11, 23.47], [0.33, 5.88, 24.12], [-1.88, 10.55, 24.36], [1.76, 2.52, 24.59], [-0.08, 1.62, 25.01], [3.63, 5.94, 26.23], [5.44, 6.93, 26.2], [2.3, 7.04, 27.42], [-3.68, 8.77, 26.89], [0.45, 3.94, 27.61], [-0.0, 0.15, 7.23], [-3.84, 5.56, 7.42], [2.16, 10.62, 8.15], [-2.16, 2.64, 8.16], [3.83, 9.46, 8.57], [-0.01, 13.47, 9.5], [-5.98, 6.64, 9.94], [-1.7, 6.63, 9.95], [0.0, 9.75, 10.73], [3.83, 11.88, 11.06], [-3.84, 7.94, 12.55], [0.0, 13.7, 12.92], [-1.67, 2.65, 13.64], [1.67, 10.63, 13.64], [0.0, 9.48, 14.09], [-3.84, 5.49, 15.01], [-2.16, 6.64, 15.46], [-5.51, 6.64, 15.46], [3.84, 9.71, 16.17], [0.0, 11.93, 16.55], [0.0, 15.93, 18.02], [-3.84, 5.72, 18.4], [2.16, 10.63, 19.11], [-2.16, 2.65, 19.11], [3.84, 9.48, 19.56], [0.0, 13.47, 20.48], [-6.0, 6.64, 20.93], [-1.67, 6.64, 20.93], [0.0, 9.71, 21.65], [3.84, 11.93, 22.02], [-3.86, 8.04, 23.05], [0.14, 13.78, 24.06], [-1.6, 2.93, 24.44], [1.49, 10.52, 24.59], [-0.23, 9.43, 24.99], [-4.83, 5.39, 26.82], [-3.0, 5.57, 27.84], [1.27, 14.57, 27.52], [3.85, 10.08, 27.18], [-0.95, 11.85, 27.39], [0.38, 5.58, 46.15], [-3.19, 5.13, 46.53], [-1.65, 5.67, 45.12], [-3.05, 8.89, 45.15], [-1.91, 7.51, 43.92], [-1.36, 3.78, 43.74], [-2.92, 7.05, 41.89], [-0.4, 4.35, 41.71], [-0.08, 2.58, 40.53], [-1.6, 5.72, 40.47], [-2.92, 4.51, 39.27], [-0.37, 7.16, 39.09], [-3.34, 5.62, 37.26], [0.22, 6.17, 37.07], [-1.5, 5.81, 35.83], [0.02, 2.63, 35.85], [-1.15, 3.99, 34.64], [-1.67, 7.71, 34.47], [-0.12, 4.43, 32.62], [-2.65, 7.06, 32.49], [-3.02, 8.86, 31.38], [-1.44, 5.74, 31.2], [-0.1, 6.75, 29.85], [-2.7, 4.31, 29.85], [-2.69, 11.97, 46.15], [1.41, 3.53, 46.53], [2.96, 4.07, 45.12], [1.55, 7.29, 45.15], [2.69, 5.91, 43.92], [-4.43, 10.17, 43.74], [1.68, 5.45, 41.89], [-3.47, 10.74, 41.71], [-3.15, 8.97, 40.53], [3.0, 4.12, 40.47], [1.68, 2.91, 39.27], [4.23, 5.56, 39.09], [1.26, 4.03, 37.26], [-2.85, 12.56, 37.07], [3.11, 4.21, 35.83], [-3.05, 9.02, 35.85], [-4.21, 10.38, 34.63], [2.92, 6.12, 34.46], [-3.1, 10.86, 32.64], [1.96, 5.53, 32.43], [1.6, 7.25, 31.18], [3.23, 4.21, 31.22], [4.52, 5.13, 29.78], [2.06, 2.45, 30.42], [6.52, 8.77, 46.15], [2.94, 8.32, 46.53], [4.49, 8.86, 45.12], [3.09, 12.08, 45.15], [4.23, 10.7, 43.92], [4.78, 6.98, 43.74], [3.21, 10.24, 41.89], [5.74, 7.54, 41.71], [-1.61, 13.76, 40.53], [4.54, 8.91, 40.47], [3.22, 7.7, 39.27], [-1.91, 2.37, 39.09], [2.79, 8.82, 37.26], [-1.31, 1.38, 37.07], [4.64, 9.01, 35.83], [-1.51, 13.81, 35.85], [5.0, 7.19, 34.6], [4.43, 10.87, 34.41], [5.9, 7.55, 32.43], [3.54, 10.22, 32.33], [3.14, 12.04, 31.24], [4.63, 8.9, 30.91], [-1.61, 2.1, 29.8], [3.37, 7.2, 29.62], [-4.22, 7.17, 46.15], [-0.12, 14.71, 46.53], [-6.25, 7.27, 45.12], [0.02, 2.5, 45.15], [-6.51, 9.11, 43.92], [1.71, 13.36, 43.74], [0.15, 0.66, 41.89], [-5.0, 5.95, 41.71], [2.99, 12.16, 40.53], [-6.2, 7.31, 40.47], [0.15, 14.09, 39.27], [-4.98, 8.76, 39.09], [-0.28, 15.21, 37.26], [-4.38, 7.76, 37.07], [-6.1, 7.41, 35.83], [3.09, 12.21, 35.85], [1.92, 13.57, 34.65], [-6.31, 9.29, 34.43], [-4.73, 5.96, 32.62], [0.33, 0.67, 32.44], [-0.06, 2.47, 31.3], [-6.04, 7.33, 31.24], [-4.65, 8.38, 29.99], [0.64, 13.81, 29.75], [1.91, 10.37, 46.15], [-1.66, 9.92, 46.53], [-0.11, 10.46, 45.12], [-1.52, 13.68, 45.15], [-0.38, 12.3, 43.92], [0.17, 8.57, 43.74], [-1.39, 11.84, 41.89], [1.14, 9.14, 41.71], [1.45, 7.37, 40.53], [-0.06, 10.51, 40.47], [-1.39, 9.3, 39.27], [1.16, 11.95, 39.09], [-1.81, 10.41, 37.26], [1.76, 10.96, 37.07], [0.04, 10.6, 35.83], [1.56, 7.42, 35.85], [0.41, 8.79, 34.62], [-0.16, 12.5, 34.43], [1.44, 9.18, 32.55], [-1.04, 11.98, 32.34], [-1.41, 13.67, 31.02], [0.16, 10.6, 31.12], [1.55, 11.57, 29.82], [-1.0, 8.84, 30.27]], "largest_force_eV_per_A": 0.023}, "notes_on_the_results": {"warnings": ["The joined cell has rearranged, moving an atom of S in Cs₂S₃ by 2.0 Å, and another search could end elsewhere."]}, "run_times": ["structure search with the learned potential PET-MAD and D3 (200 atoms): 427 s on 16 vCPUs (AMD EPYC).", "r²SCAN+rVV10 potentials and edges of a bulk crystal in our DFT code, 2 runs (10 to 24 atoms): 7 s each on 16 vCPUs (AMD EPYC).", "HSE06 band edges of a bulk crystal in our DFT code (10 atoms): 14 s on 16 vCPUs (AMD EPYC).", "HSE06 band edges of a bulk crystal in our DFT code (24 atoms): 18 s on 60 vCPUs (AMD EPYC).", "r²SCAN+rVV10 relaxation of a slab in our DFT code, 3 runs (80 to 200 atoms): 86 to 796 s each on 16 vCPUs (AMD EPYC, Intel Xeon).", "r²SCAN+rVV10 single point of a slab in our DFT code, 3 runs (80 to 200 atoms): 36 to 267 s each on 16 vCPUs (AMD EPYC, Intel Xeon)."]}